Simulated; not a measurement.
{"formula": "ZnTc2O8", "space_group": "P-3m1", "property": "effective masses", "method": {"name": "r²SCAN+rVV10 without spin–orbit coupling or phonons, as the bare bands' conductivity masses, averaged over each edge's carriers at 300 K", "program": "The DFT code and BoltzTraP2 26.3.1"}, "notes": ["A carrier's mass is the harmonic mean over directions.", "The distance to the next band is the least at one k-point, among the states within 0.1 eV of the edge.", "Coordinates of k are in the reciprocal axes of the conventional cell.", "The remaining notes are on the crystal's structure and ground state.", "The gap in r²SCAN+rVV10 is typically 20 to 30% too narrow, by our tests."], "caution": "Some of these results are doubtful; see the notes after them.", "structure": {"cell": {"a": 5.686, "c": 5.953}, "sites": [["Zn", "1a", 0, 0, 0], ["Tc", "2d", "1/3", "2/3", 0.2924], ["O", "2d", "1/3", "2/3", 0.5764], ["O", "6i", 0.1686, 0.8314, 0.198]], "relaxed_in": "r²SCAN+rVV10", "starting_structure": "a guess, made by putting other elements into another crystal's structure, and relaxing or resizing it with learned potentials"}, "values": {"electron_mass_mₑ": 4.7, "electron_masses_by_direction_mₑ": {"in the ab plane": 5.2, "along c": 3.9}, "electron_density_of_states_mass_mₑ": 12, "effective_density_of_conduction_states_at_300_K_per_cm3": 1e+21, "conduction_bottom_at": "near k = (0.33, 0, 0.43)", "distance_to_the_next_conduction_band_eV": 0.0, "hole_mass_mₑ": 3.2, "hole_masses_by_direction_mₑ": {"in the ab plane": 3.1, "along c": 3.5}, "hole_density_of_states_mass_mₑ": 7.5, "effective_density_of_valence_states_at_300_K_per_cm3": 5.2e+20, "valence_top_at": "Γ", "distance_to_the_next_valence_band_eV": 0.0}, "ground_state": {"method": "r²SCAN+rVV10", "program": "dft", "energy_above_hull_meV_per_atom": 0, "magnetic_order": "none"}, "notes_on_the_results": {"notes": ["Two bands meet at the valence top, to within 5 meV."], "on_the_method": {"known_error": "We have no test on bands as narrow as its electrons' and holes', whose masses depend strongly on the functional, and whose real carriers often hop as small polarons."}}, "run_times": {"this_property": ["r²SCAN+rVV10 single point with band energies, 2 runs (11 atoms, 4×4×4 k-mesh): 5 s (bands at 1 k-point) and 9 s (bands at 55 k-points) on 4 vCPUs (AMD EPYC).", "r²SCAN+rVV10 single point with band energies, 4 runs (11 atoms, 4×4×4 k-mesh): from 6 s (bands at 112 k-points) to 15 s (bands at 320 k-points) on 16 vCPUs (AMD EPYC), summing to 38 s.", "BoltzTraP2, band interpolation and Boltzmann transport (11 atoms, 10 bands, 410 irreducible k-points): 9 s on 4 vCPUs (Intel Xeon).", "Together these used 12 vCPU-minutes."]}}